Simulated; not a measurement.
{"formula": "Li2FePd3O8", "space_group": "R-3m", "property": "magnetic ordering temperature, exchange couplings and magnons", "method": {"name": "r²SCAN linear response, with a classical Monte Carlo", "program": "The DFT code and UppASD 6.0.2"}, "notes": ["These values belong to the calculated collinear order, which may well not be the real one, and another order would have others.", "The spins are turned slightly, with all the electrons free to relax, and the energy is mapped on E = −Σ J e·e over pairs of unit vectors, so a positive J favours parallel spins.", "The Curie–Weiss temperature is much rougher than an ordering temperature, and can have the wrong sign where couplings compete.", "A coupling's neighbours are the number of such pairs that an atom of its first site has, on average.", "An element's sites are numbered as they come in the structure.", "The remaining notes are on the crystal's structure and ground state.", "Without a U, r²SCAN can turn an insulating oxide or halide with moments into a metal.", "r²SCAN can give a metal moments that are too large, or that the real one lacks, and can choose the wrong order."], "caution": "Some of these results are doubtful; see the notes after them.", "values": {"curie_temperature_K": 105, "mean_field_temperature_K": 122, "curie_weiss_temperature_K": 122, "model_keeps_the_order": true, "magnon_bandwidth_meV": 21, "spin_wave_stiffness_meV_Å2": 145, "exchange_stiffness_pJ_per_m": 1.5, "mean_spins_with_what_they_induce_μB": {"Fe": 4.0}, "chief_couplings": [{"pair": "Fe–Fe", "distance_Å": 5.97, "neighbours": 6, "J_meV": 2.63}, {"pair": "Fe–Fe", "distance_Å": 6.1, "neighbours": 6, "J_meV": 1.28}, {"pair": "Fe–Fe", "distance_Å": 8.53, "neighbours": 6, "J_meV": 0.39}, {"pair": "Fe–Fe", "distance_Å": 10.26, "neighbours": 6, "J_meV": 0.2}, {"pair": "Fe–Fe", "distance_Å": 10.48, "neighbours": 12, "J_meV": 0.16}, {"pair": "Fe–Fe", "distance_Å": 10.56, "neighbours": 6, "J_meV": 0.12}]}, "structure": {"cell": {"a": 6.096, "c": 14.449}, "sites": [["Li", "6c", 0, 0, 0.3829], ["Fe", "3a", 0, 0, 0], ["Pd", "9d", 0.5, 0, 0.5], ["O", "6c", 0, 0, 0.2406], ["O", "18h", 0.1496, 0.8504, 0.0885]], "relaxed_in": "r²SCAN", "starting_structure": "a guess, made by putting other elements into another crystal's structure, and relaxing or resizing it with learned potentials"}, "ground_state": {"method": "r²SCAN", "program": "dft", "energy_above_hull_meV_per_atom": 33, "magnetic_order": "ferromagnetic", "kind_of_order_is_decided_in_this_method": false}, "notes_on_the_results": {"notes": ["An oxide or a halide without a gap is often a false metal, whose couplings can be far from the real crystal's.", "In this calculation it is a metal. The moments on Pd (0.18 μB), O1 (0.11 μB) and O2 (0.12 μB) count as induced, and not as spins. Induced moments are by Hirshfeld's partitioning.", "All of one atom's couplings add up to: Fe +31.5 meV. The model fades them out between 12 and 24 Å, and each sum is of the faded ones, though the chief couplings are given whole.", "In the model this order is stable against every small turn, so no spiral, canting or other order lies lower.", "The magnons are from linear spin-wave theory without anisotropy. The higher magnons would be broadened by the electrons' spin flips.", "The response is on a k-mesh of 729 points, with a smearing of 0.1 eV.", "A metal's distant couplings converge slowly. In our test on 142 metals of up to 16 atoms, by the force theorem, a k-mesh 1.5 times as fine, with the couplings faded out by 36 Å, changed the mean-field temperature by a median 1%. It changed those stiffnesses and magnon speeds that we would give as values by a median 3%, and one in ten by over 14%, and it reversed the order's stability against small turns in 9 of the metals.", "The remaining notes are on the crystal's structure and ground state.", "The magnetic order is undecided, since the lowest states are too close to rank with confidence.", "The Fe ions lie on a symmetry axis and, by a rough count from the net moment, may have their d level partly filled. Uniform strains that split it led to no clearly lower state, but no run started from a Jahn–Teller distortion that alternates from ion to ion. So r²SCAN could have missed a gap that needs such a distortion, or an order of the orbitals or charges.", "The ground state's Fermi level lies about 0.4 eV above a gap of about 0.4 eV, with 1 electron between them for every 14 atoms."]}, "run_times": {"this_property": ["r²SCAN single point (14 atoms, 98 k-points, spin-polarised, light settings): 9 s on 4 vCPUs (Intel Xeon).", "r²SCAN single point with exchange couplings (14 atoms, 9×9×9 k-mesh, spin-polarised): 9.2 min on 4 vCPUs (Intel Xeon).", "UppASD, classical Heisenberg Monte Carlo temperature scan with the model's ground state and spin waves (1 spin and 187 couplings per cell, supercells of some thousands of spins): 3.6 min on 2 vCPUs (AMD EPYC).", "Together these used 45 vCPU-minutes."]}}